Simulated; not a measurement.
{"material": "amorphous Ge₁₈S₅₇.₄Se₂₄.₆", "family": "chalcogenide glasses", "design": {"Ge": 18, "As": 0, "Sb": 0, "Si": 0, "Ga": 0, "chalcogens": {"S": 70, "Se": 30}}, "nominal_atomic_percent": {"Ge": 18, "S": 57.4, "Se": 24.6}, "method": "One small cell of this glass, which a learned potential quenched from the melt. r²SCAN-D3 in the DFT code relaxed the atoms without spin, in a cell whose volume the potential had set, and HSE06 was run on the result. A gap lies between a cell's highest filled and lowest empty levels at Γ. The gap without tail states leaves about four orbitals per hundred atoms out of each band. The formation energy is from the elements' crystals, with no correction. The quench is many orders of magnitude faster than any real melt's, and the glass has no hydrogen or pores, so a deposited film may be denser or lighter. This composition may crystallise or unmix when it is really melted. In tests r²SCAN-D3 lowered the potential's resting cells by 20 to 75 meV/atom, so the potential's structures are approximate.", "check_against_measurements": "None of these values has been checked against measurements.", "atoms_in_the_cell": {"Ge": 14, "S": 46, "Se": 20}, "shows_crystalline_order": false, "formation_energy_ev_per_atom": -0.09, "r2scan_gap_ev": 0.201, "r2scan_gap_without_tail_states_ev": 2.226, "hse06_gap_ev": 0.343, "hse06_gap_without_tail_states_ev": 2.912, "relaxation": {"converged": true, "steps": 17, "energy_change_ev": -2.139, "largest_force_left_ev_per_angstrom": 0.048}, "structure_from_the_learned_potential": {"cubic_cell_side_angstrom": 13.442, "positions_angstrom": {"Ge": [[11.707, 10.562, 4.328], [13.416, 1.587, 4.723], [12.11, 3.381, 0.242], [4.093, 1.921, 2.892], [6.086, 3.663, 1.451], [13.001, 6.202, 12.159], [4.928, 10.851, 8.69], [2.139, 8.951, 8.5], [10.623, 8.249, 6.645], [4.609, 8.341, 6.298], [2.83, 5.737, 7.811], [13.303, 8.807, 1.295], [13.077, 6.704, 8.566], [4.754, 3.45, 9.548]], "S": [[0.392, 4.801, 0.266], [12.511, 8.957, 5.663], [10.658, 12.201, 5.474], [12.387, 1.485, 12.513], [13.424, 8.856, 9.076], [12.539, 1.055, 2.724], [6.992, 3.072, 12.914], [5.312, 9.914, 11.992], [13.324, 11.08, 1.36], [11.54, 2.836, 2.373], [10.358, 4.246, 12.556], [3.147, 7.204, 9.471], [9.714, 9.979, 7.794], [9.019, 8.996, 9.46], [8.857, 5.082, 2.458], [0.853, 6.047, 6.807], [5.89, 8.956, 8.022], [3.05, 0.089, 2.088], [8.927, 4.102, 4.247], [2.837, 10.812, 9.48], [10.148, 11.577, 11.063], [11.759, 2.413, 5.997], [4.903, 1.332, 10.314], [7.979, 11.59, 0.308], [12.759, 2.525, 7.793], [3.406, 2.25, 4.997], [6.751, 4.78, 11.834], [0.088, 5.232, 10.207], [1.371, 7.927, 2.671], [10.251, 9.907, 2.756], [9.305, 12.779, 4.022], [6.896, 5.646, 2.143], [3.78, 1.4, 12.013], [4.793, 4.915, 11.276], [0.895, 1.074, 13.0], [2.536, 9.194, 6.301], [5.807, 9.088, 4.555], [10.276, 9.518, 10.972], [1.872, 1.956, 11.388], [6.743, 8.544, 12.39], [10.759, 6.26, 12.397], [10.939, 6.465, 7.954], [7.586, 11.914, 4.46], [3.848, 3.677, 1.514], [2.757, 3.646, 8.587], [0.115, 11.457, 3.347]], "Se": [[0.577, 0.698, 8.014], [0.398, 8.389, 12.47], [7.707, 0.309, 9.117], [8.32, 5.587, 5.802], [7.264, 12.796, 6.766], [4.553, 5.97, 6.199], [0.773, 13.133, 5.883], [7.958, 9.398, 0.631], [11.186, 8.024, 2.068], [2.898, 9.622, 2.7], [1.566, 3.355, 4.511], [6.438, 3.712, 7.902], [6.294, 11.392, 10.588], [4.75, 8.177, 2.861], [6.457, 1.841, 2.918], [4.936, 12.467, 6.939], [10.099, 11.967, 13.251], [8.298, 2.525, 8.816], [4.303, 12.087, 3.081], [9.055, 7.651, 4.96]]}}, "structure_relaxed_by_dft": {"cubic_cell_side_angstrom": 13.442, "positions_angstrom": {"Ge": [[11.73, 10.6, 4.318], [13.317, 1.477, 4.691], [12.058, 3.281, 0.284], [4.248, 1.677, 2.866], [6.182, 3.434, 1.484], [12.843, 6.215, 12.24], [5.005, 10.875, 8.572], [2.222, 8.913, 8.442], [10.619, 8.511, 6.839], [4.616, 8.252, 6.177], [2.78, 5.669, 7.74], [13.22, 8.739, 1.319], [13.049, 6.756, 8.652], [4.936, 3.298, 9.345]], "S": [[0.184, 4.851, 0.407], [12.483, 9.037, 5.694], [10.66, 12.227, 5.439], [12.538, 1.494, 12.408], [0.083, 8.902, 9.026], [12.268, 0.864, 2.761], [7.065, 2.768, 12.961], [5.418, 9.654, 11.632], [13.18, 10.997, 1.282], [11.3, 2.656, 2.328], [10.393, 4.133, 12.443], [3.189, 7.132, 9.364], [9.899, 10.287, 8.074], [9.151, 9.457, 9.796], [8.788, 5.369, 2.576], [0.705, 5.877, 6.926], [5.954, 8.997, 7.817], [3.471, 13.238, 1.891], [9.109, 4.545, 4.41], [2.942, 10.733, 9.449], [10.707, 11.731, 11.525], [11.731, 2.48, 5.96], [4.751, 1.243, 10.23], [7.829, 12.223, 0.173], [12.754, 2.295, 7.734], [3.425, 2.066, 4.912], [7.137, 4.408, 11.725], [13.398, 5.281, 10.293], [1.177, 8.011, 2.844], [10.276, 9.948, 2.768], [9.226, 12.854, 4.079], [6.772, 5.482, 2.166], [3.991, 1.85, 12.074], [5.285, 4.853, 10.956], [0.953, 0.868, 12.895], [2.588, 9.17, 6.249], [5.721, 8.891, 4.329], [10.646, 9.686, 11.181], [2.071, 2.402, 11.894], [7.046, 8.992, 12.615], [10.624, 6.168, 12.601], [10.904, 6.689, 8.1], [7.568, 11.749, 4.413], [3.938, 3.468, 1.558], [2.876, 3.6, 8.52], [0.139, 11.418, 3.259]], "Se": [[12.89, 0.118, 7.943], [0.365, 8.334, 12.495], [7.988, 0.098, 8.907], [8.131, 5.901, 5.899], [7.14, 12.935, 6.503], [4.398, 5.891, 6.038], [0.821, 13.164, 6.045], [7.121, 10.306, 0.995], [11.059, 8.011, 2.068], [2.777, 9.689, 2.608], [1.589, 3.133, 4.348], [6.485, 3.253, 7.547], [6.146, 11.514, 10.539], [4.555, 8.139, 2.638], [6.622, 1.635, 2.951], [4.873, 12.606, 6.94], [10.037, 12.171, 0.132], [8.425, 2.303, 8.476], [4.609, 11.808, 3.064], [8.831, 8.028, 5.333]]}}, "run_times": ["a learned potential's quench at 0.5 K/ps in LAMMPS, 4 melts to a run, 4 runs (399 to 401 atoms): 3,868 to 3,959 s each on 4 vCPUs (Intel Xeon).", "a learned potential's quench of 6 small cells in LAMMPS (80 atoms): 218 s on 4 vCPUs (AMD EPYC).", "r²SCAN-D3 relaxation, 6 runs (80 to 82 atoms): 127 to 462 s each on 16 vCPUs (AMD EPYC, Intel Xeon).", "r²SCAN-D3 single point, 6 runs (80 to 82 atoms): 7 to 13 s each on 16 vCPUs (AMD EPYC, Intel Xeon).", "HSE06 single point, 6 runs (80 to 82 atoms): 20 to 31 s each on 16 vCPUs (AMD EPYC)."]}